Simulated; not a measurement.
{"property": "local vibrational modes of a defect", "host": "silicon", "formula": "Si", "defect": "Sn on a site of Si paired with an interstitial Si", "symbol": "Sn_Si–Si_i", "charge": "+2", "space_group_of_the_host": "Fd-3m", "series": ["Local modes of an interstitial Si paired with another defect, in silicon", "Local modes of Sn_Si–Si_i in silicon, by charge", "Local modes of Sn_Si–Si_i(+2) across hosts"], "method": "Every value is calculated by DFT, and not measured, in the plane-wave PAW program VASP 6.6.1, and is in the meta-GGA r²SCAN unless it's under another method's name. The cell has 216 sites, on the lattice of r²SCAN in our DFT code, with one mean-value k-point, a cutoff of 500 eV and the PAW files Si and Sn_d. Its charge has a uniform background, and its forces no correction for that. Each run began with a rough one in PBEsol, from neutral atoms, whose mismatch in charge can set off a BRMIX warning there. The form and spin that it starts from were the lowest at this charge in HSE06, in a search of many sites, shapes and spins in our DFT code, on an earlier build, in which this charge is stable for some Fermi levels. That leaves out states whose carrier spreads into the host's bands. Such a search misses a lower form in about 4% of cases. r²SCAN relaxed that start, and moved the light atom (Si#1) by ±0.02 Å along three axes. The other force constants began as the perfect supercell's in r²SCAN, with guessed springs for new bonds. Those that a local mode needs were then calculated, by further moves along it, until at least 95% of it lay along calculated moves. That analysis is by our own code. To compare methods, r²SCAN, the screened hybrid HSE06 and the GGAs PBEsol and RPBE were each set to relax the defect in a cell of 64 sites with one k-point, and to move one light atom there along its stiffest axis. All keep that one lattice. Each method's own would change its values. There is no dispersion term, spin–orbit coupling, temperature or zero-point expansion of the lattice.", "lab_check": "For modes of heavier atoms, r²SCAN passed a check against 45 measured lines in semiconductors, with none in an oxide. It found no mode for one. Its harmonic values of the rest were 2.0% off on average and 9% at worst, and its changes between defects in one host were 8% off, with the right sign in 269 of the 270 that were over 3%. HSE06 was about 2% off, and PBEsol and RPBE 3 to 4% too low. Over both H and heavier atoms, 45 isotope shifts were 4.6% off. Most of the measured lines were read in abstracts, reviews and tables, and no mode in a gap of the host's bands was among them.", "known_error": "In four defects in silicon, a 2×2×2 k-mesh changed the local modes in this cell by at most 1.3%. But it changed the two of H beside Pt by 6% and 25%, and H beside Ag didn't converge on it, so a defect with a deep level and a soft bond can be much further off. Harder PAW files at 950 eV changed 115 defects' modes by 0.5% on average and 7% at most. Moving every atom changed three defects' by at most 0.2%. A mode near a band's edge can count as local in one cell and not in another, and one can be missed if it's weakly localised, above all in a gap, or if it lies mostly on a displaced neighbour. Under 1,000 cm⁻¹ HSE06's values, which come from its forces, are now and then rough. ", "definitions": "A local mode here lies outside the perfect crystal's phonon bands (over 1% above their top, or in a gap and 2.5% clear of them), and has at least 30% of its kinetic energy on the light atoms and their neighbours. The defect's other atoms may have modes of their own, which are given apart, and only where they were calculated and lie over 2% above the bands. The point group is that of the atoms within about 3 Å of the defect, to 0.05 Å. Modes that it makes degenerate are given as one, at their mean, since the cell's shape and its k-points can split them, and can lower the point group too. Wavenumbers are harmonic unless they're called anharmonic, and are for each element's commonest isotope. Whether a mode shows in infrared absorption or Raman scattering isn't calculated. A light atom's force constants and own wavenumbers are with every other atom held, along its three principal axes, and aren't lines of a spectrum. Its quartiles are those of the wavenumbers among which its kinetic energy along that axis is shared once all atoms move. Inside the host's bands these are rough, since they rest mostly on the perfect crystal's force constants, and are no sharp lines. A small v is a vacancy.", "structure_in_r²SCAN": {"shape": "One Si lies between the sites, with 9 Si at 2.47 to 2.82 Å and 1 Sn at 2.85 Å. One Sn lies on a 4-fold site of Si, with 5 Si at 2.52 to 2.85 Å. Those two atoms are 2.85 Å apart.", "point_group": "C2v", "atoms_Å": {"Si#1": "0.000 0.000 0.000", "Si#2": "1.494 -1.274 1.494", "Si#3": "-1.494 -1.275 -1.494", "Si#4": "-1.411 1.467 1.411", "Si#5": "1.411 1.470 -1.411", "Si#6": "0.004 0.070 -2.796", "Si#7": "-2.797 0.070 0.005", "Si#8": "2.797 0.070 -0.004", "Si#9": "-0.005 0.070 2.798", "Si#10": "-0.003 2.824 0.001", "Sn#11": "-0.003 -2.845 0.003"}, "largest_force_left_eV/Å": 0.005}, "electrons_in_r²SCAN": {"net_spin_μB": 0, "least_gap_within_one_spin_at_the_k_point_eV": 1.01, "energies_of_other_net_spins_above_it_unrelaxed_with_64_sites_and_one_k_point_eV": {"2 μB": 1.18}}, "top_of_the_host's_phonon_bands_in_r²SCAN": "519 cm⁻¹, from the force constants of a perfect cell of 216 sites.", "local_modes": "In r²SCAN none was found about Si#1, whose motion is shared among the host's own modes, or only weakly localised.", "light_atoms_in_r²SCAN": [{"atom": "Si#1", "neighbours_Å": {"Si#2": 2.466, "Si#3": 2.467, "Si#4": 2.477, "Si#5": 2.478, "Si#6": 2.797, "Si#7": 2.798, "Si#8": 2.798, "Si#9": 2.799, "Si#10": 2.824, "Sn#11": 2.845}, "principal_axes": [{"axis": "0.04 1.00 -0.05", "force_constant_eV/Å²": 6.51, "own_wavenumber_cm⁻¹": 252, "quartiles_cm⁻¹": [170, 220, 290]}, {"axis": "0.71 -0.06 -0.71", "force_constant_eV/Å²": 5.6, "own_wavenumber_cm⁻¹": 233, "quartiles_cm⁻¹": [150, 190, 240]}, {"axis": "0.71 0.01 0.71", "force_constant_eV/Å²": 5.55, "own_wavenumber_cm⁻¹": 232, "quartiles_cm⁻¹": [150, 170, 240]}]}], "own_wavenumber_of_Si#1_along_its_stiffest_axis": {"by_method_with_64_sites_and_one_k_point_cm⁻¹": {"r²SCAN": 255, "HSE06": 252, "PBEsol": 253, "RPBE": 257}, "methods'_range_as_%_of_their_mean": 1.9}, "bonds_by_method_with_64_sites_and_one_k_point_Å": {"mean from Si#1 to Si#2, Si#3, Si#4 and Si#5": {"r²SCAN": 2.468, "HSE06": 2.477, "PBEsol": 2.479, "RPBE": 2.479}}, "host_crystal": {"primitive_cell_Å": ["0.0000 2.7221 -2.7221", "-2.7221 -2.7221 0.0000", "0.0000 2.7221 2.7221"], "supercell_matrices": {"216 sites": [[-3, -6, -3], [-3, 0, 3], [-3, 0, -3]], "64 sites": [[-2, -4, -2], [-2, 0, 2], [-2, 0, -2]]}}, "run_times": ["r²SCAN relaxation, force constants and local modes, in VASP, in the main cell (217 atoms): 3,146 s on 32 vCPUs (AMD EPYC).", "r²SCAN relaxation and displacements, in VASP, in the small cell (65 atoms): 250 s on 16 vCPUs (AMD EPYC).", "HSE06 relaxation and displacements, in VASP, in the small cell (65 atoms): 369 s on 16 vCPUs (AMD EPYC).", "PBEsol relaxation and displacements, in VASP, in the small cell (65 atoms): 126 s on 16 vCPUs (AMD EPYC).", "RPBE relaxation and displacements, in VASP, in the small cell (65 atoms): 61 s on 16 vCPUs (AMD EPYC).", "r²SCAN single point at another spin, in VASP, in the small cell (65 atoms): 41 s on 16 vCPUs (AMD EPYC)."]}